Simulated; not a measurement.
{"property": "segregation of a dopant, solute or vacancy to a planar fault", "host": "SiC", "host_structure": "6H", "fault": "single Shockley stacking fault (4,2) on (0 0 0 1)", "guest": "P on a site of Si, at a charge of +1", "series": ["Guests on sites of Si at the single Shockley stacking fault (4,2) on (0 0 0 1) in 6H-SiC"], "definition": "A segregation energy is that of the cell with the guest at a site, less that with it at the reference, 13.5 Å from the fault's middle. A negative one means that the fault binds the guest. The fault's numbers are Zhdanov's, counted towards the Si face. The cell has a uniform background of opposite charge, and no free carriers. The record is for this charge alone, which needn't be the stable one. The fault is polar: in r²SCAN an electron's potential energy steps by +0 eV across it, as the height rises towards the cation face. So a positive guest lies 0.000 eV higher anywhere below the fault, until free carriers screen the step. Its energies are shifted to count from the crystal on the other side, with the repeated cell's own field taken out. Every method takes r²SCAN's step, so they agree more than they otherwise would. The perfect crystal has three unlike sites, of which two were tried far from the fault, and the reference is the lower, which is cubic. Far from the fault the hexagonal one lies 0.067 eV higher in r²SCAN, and that much of such a site's energy isn't the fault's doing.", "method": "r²SCAN, with plane waves and PAW, in a fixed periodic cell of 288 sites, in which the faults lie 30 Å apart and the guest 10.7 Å from its images. The learned potential PET-MAD, which knows no charge, relaxed 24 starts, with the guest or its neighbours pushed off each site. r²SCAN relaxed every atom, from each ideal site, shaken and without symmetry. The plane waves faded out smoothly about a cutoff of 390 eV, with Gaussian smearing of 0.01 eV, and energies are taken to zero width. The k-mesh was 2×2×1, shifted off Γ. The DFT code's search for lower electronic states ran on each final structure, and included magnetic ones. HSE06 and PBEsol repeated the main sites as single points on r²SCAN's structures, at 390 and 390 eV. The structures were scaled by 1.000 for PBEsol, which brings the pure host to that functional's own volume. There is no spin–orbit coupling, and no vibration or temperature. Neighbours are listed out to 2.30 Å, or to 1.22 times the nearest one's distance if that is more.", "known_errors": "No segregation energy has been checked against a measurement. Wider or longer cells moved ten guests' energies by 0.003 eV (3%) on average, and at most by 0.019. A search with about three times the starts, and harder shakes, changed one of 32 cases drawn at random by over 0.01 eV: an interstitial H, by 0.08. None of those guests had a lone pair.", "segregation_energy_on_the_site_nearest_the_fault's_middle_eV": {"r2SCAN": 0.059, "HSE06": 0.062, "PBEsol": 0.059}, "agreement": "The methods agree on the sign. They span 0.003, or 5% of their mean size.", "lowest_site_near_the_fault": {"height_ang": -3.47, "segregation_energy_eV": {"r2SCAN": 0.016, "HSE06": 0.016, "PBEsol": 0.017}}, "sites": [{"height_ang": -0.95, "segregation_energy_eV": {"r2SCAN": 0.059, "HSE06": 0.062, "PBEsol": 0.059}, "r2SCAN": {"without_the_guest": {"stacking": "cubic", "neighbours_ang": "4 C at 1.886", "bader_charge_e": 2.89}, "neighbours_ang": "4 C at 1.822", "move_off_the_site_ang": 0.0, "bader_charge_e": 2.5, "gap_on_a_mesh_that_misses_the_band_edges_eV": 2.1}}, {"height_ang": 1.57, "segregation_energy_eV": {"r2SCAN": 0.111, "HSE06": 0.115, "PBEsol": 0.111}, "r2SCAN": {"without_the_guest": {"stacking": "hexagonal", "neighbours_ang": "3 C at 1.886, 1 C at 1.894", "bader_charge_e": 2.89}, "neighbours_ang": "3 C at 1.823, 1 C at 1.831", "move_off_the_site_ang": 0.0, "bader_charge_e": 2.47, "gap_on_a_mesh_that_misses_the_band_edges_eV": 2.18}}, {"height_ang": -3.47, "segregation_energy_eV": {"r2SCAN": 0.016, "HSE06": 0.016, "PBEsol": 0.017}, "r2SCAN": {"without_the_guest": {"stacking": "cubic", "neighbours_ang": "4 C at 1.886", "bader_charge_e": 2.89}, "neighbours_ang": "4 C at 1.822", "move_off_the_site_ang": 0.0, "bader_charge_e": 2.5, "gap_on_a_mesh_that_misses_the_band_edges_eV": 2.12}}, {"height_ang": 4.09, "segregation_energy_eV": {"r2SCAN": 0.045}, "r2SCAN": {"without_the_guest": {"stacking": "cubic", "neighbours_ang": "4 C at 1.885", "bader_charge_e": 2.9}, "neighbours_ang": "4 C at 1.820", "move_off_the_site_ang": 0.0, "bader_charge_e": 2.53, "gap_on_a_mesh_that_misses_the_band_edges_eV": 2.32}}, {"height_ang": -13.54, "role": "the reference", "stands_at_eV": 0.0, "r2SCAN": {"without_the_guest": {"stacking": "cubic", "neighbours_ang": "4 C at 1.885", "bader_charge_e": 2.9}, "neighbours_ang": "4 C at 1.820", "move_off_the_site_ang": 0.0, "bader_charge_e": 2.53, "gap_on_a_mesh_that_misses_the_band_edges_eV": 2.39}}, {"height_ang": 14.16, "segregation_energy_eV": {"r2SCAN": 0.067}, "r2SCAN": {"without_the_guest": {"stacking": "hexagonal", "neighbours_ang": "3 C at 1.886, 1 C at 1.894", "bader_charge_e": 2.88}, "neighbours_ang": "3 C at 1.823, 1 C at 1.831", "move_off_the_site_ang": 0.0, "bader_charge_e": 2.47, "gap_on_a_mesh_that_misses_the_band_edges_eV": 2.38}}], "clean_fault_r2SCAN": {"energy_mJ_per_m2": 2.3, "expansion_along_the_normal_ang": 0.0, "volume_for_each_site_ang3": 10.33}, "perfect_crystal_r2SCAN": {"space_group": "P6_3mc (186)", "unstrained_cell_to_which_the_indices_refer": {"a_ang": 3.079, "b_ang": 3.079, "c_ang": 15.107, "alpha": 90.0, "beta": 90.0, "gamma": 120.0}, "bulk_modulus_at_fixed_shape_and_sites_GPa": 227, "unstrained_gap_eV": 2.4}, "structures_r2SCAN": {"about": "The atoms are those nearest the guest, in Å from it, with z along the fault's normal.", "cell_ang": [[9.236, -5.332, 0.0], [0.0, 10.664, 0.0], [-1.539, -0.889, 30.214]], "at_a_height_of_-0.95_ang": ["P 0.000 0.000 0.000", "C 1.487 -0.859 -0.607", "C 0.000 0.000 1.822", "C -1.487 -0.859 -0.607", "C 0.000 1.717 -0.607", "Si 1.556 2.663 0.010", "Si 3.084 0.016 0.010", "Si -1.528 -2.679 0.010", "Si 1.528 -2.679 0.010", "Si -3.084 0.016 0.010", "Si -1.556 2.662 0.010", "Si -1.529 -0.883 -2.534", "Si 1.529 -0.883 -2.534", "Si 0.000 1.765 -2.534", "Si 1.554 0.897 2.516", "Si 0.000 -1.794 2.516", "Si -1.554 0.897 2.516"], "at_the_reference": ["P 0.000 0.000 0.000", "C -1.486 0.858 -0.608", "C 0.000 -1.715 -0.608", "C 1.486 0.858 -0.608", "C 0.000 0.000 1.821", "Si 1.528 2.678 0.008", "Si 3.084 -0.016 0.008", "Si -1.556 -2.663 0.008", "Si 1.555 -2.663 0.008", "Si -3.084 -0.016 0.008", "Si -1.528 2.678 0.008", "Si -1.554 -0.898 2.510", "Si 0.000 1.794 2.510", "Si 1.555 -0.898 2.510", "Si 0.000 -1.768 -2.540", "Si 1.530 0.884 -2.540", "Si -1.532 0.884 -2.540", "C -0.001 0.000 -3.162"]}, "run_times": ["r²SCAN relaxation of the perfect crystal, in the DFT code (12 atoms): 18 s on 8 vCPUs (AMD EPYC).", "r²SCAN relaxation of a fault, with single points of it and of the perfect crystal, in the DFT code, 2 runs (24 to 36 atoms): 71 to 81 s each on 16 vCPUs (AMD EPYC, Intel Xeon 6975P-C).", "a search of a guest's sites and forms on the learned potential PET-MAD (288 atoms): 235 s on 16 vCPUs (AMD EPYC).", "r²SCAN runs of the wide cell without a guest, in the DFT code, 2 runs (288 atoms): 24 to 174 s each on 16 vCPUs (AMD EPYC 9755, Intel Xeon).", "r²SCAN relaxation and single point of a guest at one site, in the DFT code, 6 runs (288 atoms): 151 to 422 s each on 16 vCPUs (AMD EPYC, AMD EPYC 9755, Intel Xeon).", "HSE06 single points on r²SCAN's structures, in the DFT code (288 atoms): 1,744 s on 32 vCPUs (Intel Xeon).", "PBEsol search for the perfect crystal's volume, in the DFT code (12 atoms): 4 s on 8 vCPUs (AMD EPYC).", "PBEsol single points on r²SCAN's structures, in the DFT code, 4 runs (288 atoms): 85 to 217 s each on 16 vCPUs (AMD EPYC, Intel Xeon, Intel Xeon Platinum 8488C)."]}